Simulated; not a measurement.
{"property": "local vibrational modes of a defect", "host": "polar orthorhombic HfO₂", "formula": "HfO2", "defect": "Si on a site of Hf paired with Y on a site of Hf", "symbol": "Si_Hf–Y_Hf", "charge": "-1", "space_group_of_the_host": "Pca2_1", "series": ["Local modes of Si on a site of Hf paired with another defect, in polar orthorhombic HfO₂", "Local modes of Si_Hf–Y_Hf in polar orthorhombic HfO₂, by charge", "Local modes of Si_Hf–Y_Hf(-1) across hosts"], "method": "Every value is calculated by DFT, and not measured, in the plane-wave PAW program VASP 6.6.1, and is in the meta-GGA r²SCAN unless it's under another method's name. The cell has 96 sites, on the lattice of r²SCAN in our DFT code, with one mean-value k-point, a cutoff of 500 eV and the PAW files Hf_sv_GW, O_GW_new, Si and Y_sv. Its charge has a uniform background, and its forces no correction for that. Each run began with a rough one in PBEsol, from neutral atoms, whose mismatch in charge can set off a BRMIX warning there. The form and spin that it starts from were the lowest at this charge in HSE06, in a search of many sites, shapes and spins in our DFT code, on an earlier build, in which this charge is stable for some Fermi levels. That leaves out states whose carrier spreads into the host's bands. Such a search misses a lower form in about 4% of cases. r²SCAN relaxed that start, and moved the light atom (Si#1) by ±0.02 Å along three axes. The other force constants began as the perfect supercell's in r²SCAN, with guessed springs for new bonds. Those that a local mode needs were then calculated, by further moves along it, until at least 95% of it lay along calculated moves. That analysis is by our own code. To compare methods, the screened hybrid HSE06 and the GGAs PBEsol and RPBE were each set to relax the defect in that cell, and to move it there along the highest of those modes, up to three (only the highest of a degenerate set), allowing for a small change in their shape. All keep that one lattice. Each method's own would change its values. There is no dispersion term, spin–orbit coupling, temperature or zero-point expansion of the lattice.", "lab_check": "For modes of heavier atoms, r²SCAN passed a check against 45 measured lines in semiconductors, with none in an oxide. It found no mode for one. Its harmonic values of the rest were 2.0% off on average and 9% at worst, and its changes between defects in one host were 8% off, with the right sign in 269 of the 270 that were over 3%. HSE06 was about 2% off, and PBEsol and RPBE 3 to 4% too low. Over both H and heavier atoms, 45 isotope shifts were 4.6% off. Most of the measured lines were read in abstracts, reviews and tables, and no mode in a gap of the host's bands was among them.", "known_error": "In 95 defects in oxides, nitrides and other crystals with wide gaps, a cell of about twice this size changed local modes by 0.5% on average and 2.6% at most, but for one that relaxed otherwise. A 2×2×2 k-mesh changed those of about 120 defects by 0.2% on average and 3% at most. Harder PAW files at 950 eV changed 115 defects' modes by 0.5% on average and 7% at most. Moving every atom changed three defects' by at most 0.2%. A mode near a band's edge can count as local in one cell and not in another, and one can be missed if it's weakly localised, above all in a gap, or if it lies mostly on a displaced neighbour. Under 1,000 cm⁻¹ HSE06's values, which come from its forces, are now and then rough. ", "definitions": "A local mode here lies outside the perfect crystal's phonon bands (over 1% above their top, or in a gap and 2.5% clear of them), and has at least 30% of its kinetic energy on the light atoms and their neighbours. The defect's other atoms may have modes of their own, which are given apart, and only where they were calculated and lie over 2% above the bands. The point group is that of the atoms within about 3 Å of the defect, to 0.05 Å. Modes that it makes degenerate are given as one, at their mean, since the cell's shape and its k-points can split them, and can lower the point group too. Wavenumbers are harmonic unless they're called anharmonic, and are for each element's commonest isotope. Whether a mode shows in infrared absorption or Raman scattering isn't calculated. A light atom's force constants and own wavenumbers are with every other atom held, along its three principal axes, and aren't lines of a spectrum. Its quartiles are those of the wavenumbers among which its kinetic energy along that axis is shared once all atoms move. Inside the host's bands these are rough, since they rest mostly on the perfect crystal's force constants, and are no sharp lines. A small v is a vacancy.", "notes": ["PBEsol has no values, as by our test it relaxed to another structure, or put the unpaired electrons elsewhere.", "RPBE has no values, as by our test it relaxed to another structure, or put the unpaired electrons elsewhere."], "structure_in_r²SCAN": {"shape": "One Si lies on a 7-fold site of Hf, with 4 O at 1.68 to 1.72 Å. One Y lies on a 7-fold site of Hf, with 8 O at 2.24 to 2.84 Å. Those two atoms are 3.50 Å apart.", "point_group": "C1", "atoms_Å": {"Si#1": "0.000 0.000 0.000", "O#2": "0.777 0.733 1.290", "O#3": "-0.742 1.294 -0.772", "O#4": "0.786 -1.029 -1.120", "O#5": "-1.054 -0.998 0.920", "Y#6": "-0.088 2.487 2.466", "O#7": "1.895 1.206 -1.080", "O#8": "-1.752 -1.294 -1.504"}, "largest_force_left_eV/Å": 0.007}, "electrons_in_r²SCAN": {"net_spin_μB": 0, "least_gap_within_one_spin_at_the_k_point_eV": 4.89, "energies_of_other_net_spins_above_it_unrelaxed_eV": {"2 μB": 4.99}}, "top_of_the_host's_phonon_bands_in_r²SCAN": "786 cm⁻¹, from the force constants of a perfect cell of 144 sites. Those lack the long-range field of the longest longitudinal optical waves, which may lie higher, or in a gap. Without that field a gap among the optical bands can also close, and a mode in it then isn't listed.", "local_modes": [{"r²SCAN_wavenumber_cm⁻¹": 841, "degeneracy": 1, "lies": "7% above the host's phonon bands", "motion": "It mainly stretches O#2–Si#1.", "shares_of_its_kinetic_energy": {"O#7": 0.39, "O#2": 0.2, "Si#1": 0.13, "O#3": 0.03}, "moves_for_a_longest_of_1": {"Si#1": "-0.02 -0.28 -0.34", "O#2": "0.37 0.33 0.51", "O#3": "-0.15 0.22 -0.08", "O#4": "-0.13 0.00 0.15", "O#5": "-0.08 -0.07 0.09", "O#7": "0.21 0.76 0.62", "O#8": "-0.09 0.01 0.01"}, "changes_of_bonds_with_those_moves": {"Si#1–O#2": 1.1, "Si#1–O#3": 0.32, "Si#1–O#4": -0.53, "Si#1–O#5": 0.15}, "isotopes_in_r²SCAN": [{"change": "³⁰Si in place of ²⁸Si at Si#1", "wavenumber_cm⁻¹": 838, "shift_cm⁻¹": -3.0}], "by_method_cm⁻¹": {"r²SCAN": 841, "HSE06": 847}, "methods'_range_as_%_of_their_mean": 0.7}, {"r²SCAN_wavenumber_cm⁻¹": 819, "degeneracy": 1, "lies": "4% above the host's phonon bands, but so near them that the longest longitudinal optical waves, which the cell lacks, may reach it", "shares_of_its_kinetic_energy": {"Si#1": 0.22, "O#3": 0.18, "O#2": 0.13, "O#8": 0.08, "O#5": 0.04, "O#7": 0.02}, "moves_for_a_longest_of_1": {"Si#1": "0.31 -0.37 0.69", "O#2": "-0.49 -0.28 -0.65", "O#3": "-0.51 0.73 -0.45", "O#4": "-0.02 -0.02 -0.09", "O#5": "0.29 0.37 -0.19", "O#7": "0.01 0.28 0.19", "O#8": "-0.04 0.45 -0.50"}, "changes_of_bonds_with_those_moves": {"Si#1–O#2": -1.36, "Si#1–O#3": 1.74, "Si#1–O#4": 0.15, "Si#1–O#5": -0.89}, "isotopes_in_r²SCAN": [{"change": "³⁰Si in place of ²⁸Si at Si#1", "wavenumber_cm⁻¹": 814, "shift_cm⁻¹": -5.5}], "by_method_cm⁻¹": {"r²SCAN": 819, "HSE06": 825}, "methods'_range_as_%_of_their_mean": 0.7}, {"r²SCAN_wavenumber_cm⁻¹": 815, "degeneracy": 1, "lies": "4% above the host's phonon bands, but so near them that the longest longitudinal optical waves, which the cell lacks, may reach it", "motion": "It mainly stretches O#2–Si#1.", "shares_of_its_kinetic_energy": {"O#7": 0.28, "O#2": 0.23, "Si#1": 0.12, "O#8": 0.08, "O#3": 0.07, "O#4": 0.02}, "moves_for_a_longest_of_1": {"Si#1": "-0.12 -0.42 -0.21", "O#2": "0.46 0.35 0.69", "O#3": "-0.23 0.35 -0.26", "O#4": "0.11 0.27 0.06", "O#5": "0.02 0.02 0.05", "O#7": "-0.17 -0.74 -0.65", "O#8": "-0.16 0.33 -0.39"}, "changes_of_bonds_with_those_moves": {"Si#1–O#2": 1.3, "Si#1–O#3": 0.67, "Si#1–O#4": -0.49, "Si#1–O#5": -0.2}, "isotopes_in_r²SCAN": [{"change": "³⁰Si in place of ²⁸Si at Si#1", "wavenumber_cm⁻¹": 812, "shift_cm⁻¹": -3.4}], "by_method_cm⁻¹": {"r²SCAN": 815, "HSE06": 818}, "methods'_range_as_%_of_their_mean": 0.4}], "light_atoms_in_r²SCAN": [{"atom": "Si#1", "neighbours_Å": {"O#2": 1.675, "O#3": 1.679, "O#4": 1.712, "O#5": 1.719}, "principal_axes": [{"axis": "0.02 0.55 0.83", "force_constant_eV/Å²": 35.5, "own_wavenumber_cm⁻¹": 588, "quartiles_cm⁻¹": [340, 520, 820]}, {"axis": "-0.40 0.77 -0.50", "force_constant_eV/Å²": 32.9, "own_wavenumber_cm⁻¹": 566, "quartiles_cm⁻¹": [320, 500, 770]}, {"axis": "0.92 0.32 -0.24", "force_constant_eV/Å²": 23.2, "own_wavenumber_cm⁻¹": 475, "quartiles_cm⁻¹": [220, 400, 640]}]}], "bonds_by_method_Å": {"mean from Si#1 to O#2, O#3, O#4 and O#5": {"r²SCAN": 1.696, "HSE06": 1.691}}, "host_crystal": {"primitive_cell_Å": ["0.0000 5.0301 0.0000", "0.0000 0.0000 5.0588", "5.2461 0.0000 0.0000"], "supercell_matrices": {"96 sites": [[0, 0, 2], [1, 2, 0], [-2, 0, 1]]}}, "run_times": ["r²SCAN relaxation, force constants and local modes, in VASP, in the small cell (96 atoms): 8,352 s on 16 vCPUs (AMD EPYC).", "HSE06 relaxation and displacements, in VASP, in the small cell (96 atoms): 10,345 s on 32 vCPUs (AMD EPYC).", "PBEsol relaxation and displacements, in VASP, in the small cell (96 atoms): 3,488 s on 16 vCPUs (AMD EPYC).", "RPBE relaxation and displacements, in VASP, in the small cell (96 atoms): 2,976 s on 16 vCPUs (AMD EPYC).", "r²SCAN single point at another spin, in VASP, in the small cell (96 atoms): 815 s on 32 vCPUs (Intel Xeon)."]}